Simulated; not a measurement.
{"material": "Fd-3m YNi₂(100) on P2/c InNbO₄(010)", "family": "metals on semiconductors and insulators", "design": {"substrate": "InNbO4", "film": "YNi2", "fit": 1}, "method": "One abrupt interface between two stoichiometric slabs in vacuum, at 0 K, with the film strained to the substrate. Indices are on the axes of each space group's standard setting. Each crystal was relaxed beforehand in r²SCAN+rVV10 in VASP. The learned potential PET-MAD ranked its faces and endings, and with D3 chose the arrangement, and but for magnetic metals and some other magnets set the film's thinning and inner displacements and each slab's far face, which DFT holds as they are. r²SCAN+rVV10 in our DFT code (PAW, 480 eV, dipole correction) relaxed up to 6 Å on each side of the interface, and the same atoms of each slab alone, for up to three pairs of endings. The values are those of the pair with the highest work of separation less the cost of its two cuts, which is the potential's less what the bare slabs gain in DFT. Band edges are those of the unstrained bulk crystals in HSE06, plus any spin–orbit shift from r²SCAN in VASP, lined up by the atoms' potentials in each slab's middle, and followed to the interface along any field there.", "check_against_measurements": {"summary": "The barriers were compared with published measurements on 249 pairs, whatever face was measured and with a pair's two barriers related by its measured gap, and were 0.45 eV off for electrons and 0.53 for holes (root mean square), with the largest misses on wide gaps. Their differences between two substrates under one metal beat predicting none, though for electrons only narrowly without the gaps of over 5 eV, but those between two metals on one substrate didn't: they were 0.44 eV off against 0.38, though 70% of those measured at 0.2 eV or more had the right sign. The works were compared with those of 62 pairs, mostly from liquid drops on ceramics or glass and then raised by 28% (the median by which the solid metals' calculated surface energies exceed their liquids' measured surface tensions), and were 0.76 J/m² too high on average, most of all on nitrides, SiC and diamond, and their differences were worse than predicting none (1.04 against 0.54 J/m²). The dipole is unchecked. Where two metals' barriers were calculated to differ by 0.65 eV or more, the measured difference was typically a third of that, so a ranking of metals is the calculation's, and may not hold in real contacts. The 25 electron barriers that were calculated at 0.6 eV or less, with 1.5 eV or more for holes, were 0.5 eV too low on average. About a fifth of the library was added after this comparison: most of its magnets, ordered alloys and semimetals, every crystal of over 24 atoms, and those with Pr, Nd or a noble gas. Eleven electron barriers with those metals, seven of them Cr's, were then 0.77 eV off, or 0.43 without Cr on BN, which was 2.2 eV too low. Three more were stopped unfinished.", "properties": {"electron barrier": {"bar": "missed, with an error in a change of substrate of 0.63 eV, against a bar of 0.40 and 1.31 for predicting no change", "least_change_taken_as_resolved": "0.65 eV"}, "hole barrier": {"bar": "missed, with an error in a change of substrate of 0.80 eV, against a bar of 0.40 and 1.71 for predicting no change", "least_change_taken_as_resolved": "0.8 eV"}}, "failed": {"a barrier's change between two metals on one substrate": "an error of 0.44 eV, against a bar of 0.40 and 0.38 for predicting no change", "work of separation": "an error in a change of 1.04 J/m², against a bar of 0.45 and 0.54 for predicting no change"}}, "known_limit": "Against measurements of liquid metals on crystals with a gap, this method's works of separation did worse than predicting no change. They are those of ideal, clean faces, and can be many times the measured ones, above all on diamond, SiC and nitrides.", "warnings": ["Nothing tests how far the two crystals would react in time, or whether this interface could be grown. Other faces, endings or oxygen contents can give very different values."], "substrate": {"formula": "InNbO4", "space_group": "P2/c", "lattice_lengths_A": [4.849, 5.783, 5.146], "face": "(010)", "cells_in_the_ending": 1, "outer_planes_before_relaxing": "O₂, In at 0.4 Å, Nb at 1.2 Å, O₂ at 1.6 Å", "on_the_relaxed_bare_face": "each element's outermost atom lies at a depth of 0.0 Å for O, 0.6 Å for In and 1.1 Å for Nb", "hse06_gap_eV": 4.87, "r2scan_rvv10_gap_without_spin_orbit_coupling_eV": 3.82, "spin_orbit_coupling_included": true, "bare_ionisation_energy_eV": 8.0, "bare_electron_affinity_eV": 3.14}, "film": {"formula": "YNi2", "space_group": "Fd-3m", "lattice_lengths_A": [7.101, 7.101, 7.101], "face": "(100)", "cells_in_the_ending": 1, "outer_planes_before_relaxing": "Y, Ni₂ at 0.9 Å, Y at 1.8 Å, Ni₂ at 2.7 Å", "on_the_relaxed_bare_face": "each element's outermost atom lies at a depth of 0.0 Å for Y and 1.1 Å for Ni", "note": "The lattice lengths are the unstrained crystal's, and the bare levels the strained film's.", "bare_work_function_eV": 2.79}, "fit": "1 cell of YNi₂(100) on 1 of InNbO₄(010), with [01-1] along [100], in 25.0 Å² and 69 atoms; the film is strained by +2.6% and −3.6% in the plane and +0.7% along its normal", "values": {"electron_barrier_eV": 1.05, "hole_barrier_eV": 3.82, "work_of_separation_J_per_m2": 2.63, "shortest_distance_across_A": 2.13, "interface_dipole_eV": -1.4}, "standard_errors": {"work_of_separation_J_per_m2": 0.01, "electron_barrier_eV": 0.03, "hole_barrier_eV": 0.03, "interface_dipole_eV": 0.58, "shortest_distance_across_A": 0.05}, "definitions": {"electron_barrier_eV": "The substrate's conduction edge less the Fermi level.", "hole_barrier_eV": "The Fermi level less the substrate's valence edge.", "work_of_separation_J_per_m2": "The energy to part the interface into two relaxed slabs, with the film still strained.", "shortest_distance_across_A": "The shortest distance between an atom of the substrate and one of the film.", "interface_dipole_eV": "How far joining raises the film's levels against the substrate's, from where a common vacuum level puts them.", "standard_errors": "Rough allowances for tied endings, a field in a slab, charge in r²SCAN's bands or a semimetal's gap on the k-mesh. They aren't statistical, and leave out the method's own error."}, "search": ["the learned potential PET-MAD, with D3's dispersion, relaxed 32 placings of 2 pairs of endings, and has a work of separation of 2.71 J/m² for this one", "InNbO₄ ends, before relaxing and in one cell of its face, in O₂, In at 0.4 Å, Nb at 1.2 Å, O₂ at 1.6 Å", "YNi₂ ends, before relaxing and in one cell of its face, in Y, Ni₂ at 0.9 Å, Y at 1.8 Å, Ni₂ at 2.7 Å"], "other_endings": ["in the same DFT with YNi₂ ending in Ni₂, Y at 0.9 Å, Ni₂ at 1.8 Å, Y at 2.7 Å, which ranks 0.05 J/m² behind: electron barrier 1.12 eV, hole barrier 3.75 eV, dipole −0.24 eV and work of separation 2.61 J/m², with a bare work function of 4.02 eV for YNi₂ and Y–O nearest across (its joined cell's furthest atom, of Y, moved 0.79 Å)", "another pair of endings ties with the first, in this ranking or in the potential's alone, so its values could have come first"], "bonding": "shortest distance across 2.13 Å (Y–O, the film's atom first); contacts within 1.17 times their covalent radii and 0.7 Å of both atoms' shortest: Y–O 8.0 per nm² at 2.13–2.14 Å, Ni–In 8.0 per nm² at 2.81–3.07 Å", "structure": {"cell_A": [[4.849, 0.0, 0.0], [0.092, 5.145, 0.0], [0.0, 0.0, 48.0]], "symbols": "O O In Nb O O O O Nb In O O O O In Nb O O O O Nb In O O O O In Nb O O O O Nb In O O O O In Nb O O O O Nb In O O Ni Ni Y Ni Ni Y Ni Ni Y Ni Ni Y Ni Ni Y Ni Ni Y Ni Ni Y", "substrate_atoms": 48, "positions_from_the_learned_potential_A": [[1.3, 2.28, 6.55], [3.59, 0.3, 6.54], [4.91, 3.87, 7.13], [2.44, 1.29, 7.64], [1.45, 4.9, 8.2], [3.53, 2.83, 8.2], [3.49, 0.29, 9.34], [1.41, 2.29, 9.34], [2.49, 3.86, 9.83], [0.02, 1.29, 10.58], [3.74, 3.07, 10.99], [1.25, 4.65, 10.99], [1.2, 2.07, 12.32], [3.69, 0.51, 12.32], [4.92, 3.86, 12.7], [2.45, 1.29, 13.5], [1.47, 4.83, 13.95], [3.52, 2.89, 13.95], [3.48, 0.31, 15.12], [1.42, 2.26, 15.12], [2.49, 3.86, 15.57], [4.87, 1.29, 16.38], [3.74, 3.08, 16.75], [1.25, 4.64, 16.75], [1.2, 2.07, 18.11], [3.69, 0.51, 18.11], [4.92, 3.86, 18.48], [2.45, 1.29, 19.29], [1.47, 4.83, 19.73], [3.52, 2.89, 19.73], [3.48, 0.31, 20.91], [1.42, 2.26, 20.91], [2.49, 3.86, 21.35], [4.87, 1.29, 22.16], [3.74, 3.08, 22.53], [1.25, 4.64, 22.53], [1.23, 2.06, 23.91], [3.71, 0.52, 23.95], [0.08, 3.87, 24.18], [2.41, 1.29, 25.13], [1.52, 4.76, 25.46], [3.6, 2.87, 25.47], [3.59, 0.32, 26.82], [1.48, 2.13, 26.76], [2.64, 3.85, 26.93], [0.13, 1.23, 28.36], [3.66, 3.07, 28.36], [1.4, 4.47, 28.28], [1.18, 3.7, 41.46], [3.63, 3.7, 41.46], [4.78, 1.12, 41.12], [2.42, 5.02, 39.86], [2.38, 2.37, 39.86], [4.83, 3.7, 39.08], [3.58, 1.13, 38.15], [1.12, 1.13, 38.15], [2.4, 3.7, 37.24], [4.8, 2.41, 36.38], [4.85, 4.98, 36.37], [2.35, 1.13, 35.54], [1.19, 3.69, 34.6], [3.61, 3.7, 34.59], [4.78, 1.11, 33.72], [2.4, 4.99, 32.79], [2.4, 2.39, 32.81], [4.84, 3.68, 32.07], [3.64, 1.04, 31.12], [1.14, 1.22, 31.05], [2.4, 3.68, 29.97]], "relaxed_positions_A": [[1.3, 2.28, 6.55], [3.59, 0.3, 6.54], [4.91, 3.87, 7.13], [2.44, 1.29, 7.64], [1.45, 4.9, 8.2], [3.53, 2.83, 8.2], [3.49, 0.29, 9.34], [1.41, 2.29, 9.34], [2.49, 3.86, 9.83], [0.02, 1.29, 10.58], [3.74, 3.07, 10.99], [1.25, 4.65, 10.99], [1.2, 2.07, 12.32], [3.69, 0.51, 12.32], [4.92, 3.86, 12.7], [2.45, 1.29, 13.5], [1.47, 4.83, 13.95], [3.52, 2.89, 13.95], [3.48, 0.31, 15.12], [1.42, 2.26, 15.12], [2.49, 3.86, 15.57], [4.87, 1.29, 16.38], [3.74, 3.08, 16.75], [1.25, 4.64, 16.75], [1.2, 2.07, 18.11], [3.69, 0.51, 18.11], [4.92, 3.86, 18.48], [2.45, 1.29, 19.29], [1.47, 4.83, 19.73], [3.52, 2.89, 19.73], [3.48, 0.31, 20.91], [1.42, 2.26, 20.91], [2.49, 3.86, 21.35], [4.87, 1.29, 22.16], [3.74, 3.08, 22.53], [1.25, 4.64, 22.53], [1.24, 2.07, 23.9], [3.71, 0.52, 23.94], [0.09, 3.87, 24.21], [2.41, 1.29, 25.13], [1.54, 4.77, 25.46], [3.61, 2.86, 25.48], [3.6, 0.31, 26.8], [1.49, 2.13, 26.74], [2.66, 3.85, 26.96], [0.14, 1.23, 28.4], [3.64, 3.08, 28.4], [1.38, 4.45, 28.26], [1.13, 3.68, 41.48], [3.57, 3.68, 41.48], [4.73, 1.11, 41.15], [2.37, 5.01, 39.89], [2.33, 2.36, 39.89], [4.77, 3.68, 39.11], [3.53, 1.11, 38.18], [1.07, 1.11, 38.18], [2.35, 3.69, 37.27], [4.75, 2.4, 36.4], [4.79, 4.97, 36.4], [2.3, 1.11, 35.55], [1.14, 3.68, 34.62], [3.55, 3.69, 34.62], [4.72, 1.1, 33.74], [2.33, 4.97, 32.78], [2.34, 2.39, 32.79], [4.77, 3.67, 32.08], [3.6, 1.01, 31.13], [1.08, 1.21, 31.04], [2.34, 3.67, 30.0]], "largest_force_eV_per_A": 0.046}, "run_times": ["structure search with the learned potential PET-MAD and D3 (69 atoms): 215 s on 16 vCPUs (AMD EPYC).", "r²SCAN+rVV10 potentials and edges of a bulk crystal in our DFT code (12 atoms): 7 s on 16 vCPUs (AMD EPYC).", "HSE06 band edges of a bulk crystal in our DFT code (12 atoms): 10 s on 16 vCPUs (AMD EPYC).", "r²SCAN+rVV10 relaxation of a slab in our DFT code, 5 runs (21 to 69 atoms): 37 to 397 s each on 16 vCPUs (AMD EPYC, Intel Xeon).", "r²SCAN+rVV10 single point of a slab in our DFT code, 5 runs (21 to 69 atoms): 19 to 114 s each on 16 vCPUs (AMD EPYC)."]}